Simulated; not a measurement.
{"material": "Cmcm CaAg(111) on F-43m InAs(110)", "family": "metals on semiconductors and insulators", "design": {"substrate": "InAs", "film": "CaAg", "fit": 1}, "method": "One abrupt interface between two stoichiometric slabs in vacuum, at 0 K, with the film strained to the substrate. Indices are on the axes of each space group's standard setting. Each crystal was relaxed beforehand in r²SCAN+rVV10 in VASP. The learned potential PET-MAD ranked its faces and endings, and with D3 chose the arrangement, and but for magnetic metals and some other magnets set the film's thinning and inner displacements and each slab's far face, which DFT holds as they are. r²SCAN+rVV10 in our DFT code (PAW, 480 eV, dipole correction) relaxed up to 6 Å on each side of the interface, and the same atoms of each slab alone, for up to three pairs of endings. The values are those of the pair with the highest work of separation less the cost of its two cuts, which is the potential's less what the bare slabs gain in DFT. Band edges are those of the unstrained bulk crystals in HSE06, plus any spin–orbit shift from r²SCAN in VASP, lined up by the atoms' potentials in each slab's middle, and followed to the interface along any field there.", "check_against_measurements": {"summary": "The barriers were compared with published measurements on 249 pairs, whatever face was measured and with a pair's two barriers related by its measured gap, and were 0.45 eV off for electrons and 0.53 for holes (root mean square), with the largest misses on wide gaps. Their differences between two substrates under one metal beat predicting none, though for electrons only narrowly without the gaps of over 5 eV, but those between two metals on one substrate didn't: they were 0.44 eV off against 0.38, though 70% of those measured at 0.2 eV or more had the right sign. The works were compared with those of 62 pairs, mostly from liquid drops on ceramics or glass and then raised by 28% (the median by which the solid metals' calculated surface energies exceed their liquids' measured surface tensions), and were 0.76 J/m² too high on average, most of all on nitrides, SiC and diamond, and their differences were worse than predicting none (1.04 against 0.54 J/m²). The dipole is unchecked. Where two metals' barriers were calculated to differ by 0.65 eV or more, the measured difference was typically a third of that, so a ranking of metals is the calculation's, and may not hold in real contacts. The 25 electron barriers that were calculated at 0.6 eV or less, with 1.5 eV or more for holes, were 0.5 eV too low on average. About a fifth of the library was added after this comparison: most of its magnets, ordered alloys and semimetals, every crystal of over 24 atoms, and those with Pr, Nd or a noble gas. Eleven electron barriers with those metals, seven of them Cr's, were then 0.77 eV off, or 0.43 without Cr on BN, which was 2.2 eV too low. Three more were stopped unfinished.", "properties": {"electron barrier": {"bar": "missed, with an error in a change of substrate of 0.63 eV, against a bar of 0.40 and 1.31 for predicting no change", "least_change_taken_as_resolved": "0.65 eV"}, "hole barrier": {"bar": "missed, with an error in a change of substrate of 0.80 eV, against a bar of 0.40 and 1.71 for predicting no change", "least_change_taken_as_resolved": "0.8 eV"}}, "failed": {"a barrier's change between two metals on one substrate": "an error of 0.44 eV, against a bar of 0.40 and 0.38 for predicting no change", "work of separation": "an error in a change of 1.04 J/m², against a bar of 0.45 and 0.54 for predicting no change"}}, "known_limit": "Against measurements of liquid metals on crystals with a gap, this method's works of separation did worse than predicting no change. They are those of ideal, clean faces, and can be many times the measured ones, above all on diamond, SiC and nitrides. Our DFT code often warns that a k-mesh, which is shifted off Γ, lacks the crystal's symmetry. For 107 bulk crystals with that warning, the HSE06 gaps were within 0.1 eV of VASP's. Its effect on the slabs is untested.", "warnings": ["Nothing tests how far the two crystals would react in time, or whether this interface could be grown. Other faces, endings or oxygen contents can give very different values."], "caution": "Some of these results are doubtful; see the notes after them.", "substrate": {"formula": "InAs", "space_group": "F-43m", "lattice_lengths_A": [6.088, 6.088, 6.088], "face": "(110)", "cells_in_the_ending": 1, "outer_planes_before_relaxing": "InAs, InAs at 2.2 Å", "on_the_relaxed_bare_face": "each element's outermost atom lies at a depth of 0.0 Å for As and 0.7 Å for In", "hse06_gap_eV": 0.29, "r2scan_rvv10_gap_without_spin_orbit_coupling_eV": 0.12, "spin_orbit_coupling_included": true, "bare_ionisation_energy_eV": 5.13, "bare_electron_affinity_eV": 4.84}, "film": {"formula": "CaAg", "space_group": "Cmcm", "lattice_lengths_A": [3.979, 11.276, 4.695], "face": "(111)", "cells_in_the_ending": 1, "outer_planes_before_relaxing": "CaAg, CaAg at 0.9 Å, CaAg at 3.0 Å", "on_the_relaxed_bare_face": "each element's outermost atom lies at a depth of 0.0 Å for Ag and 0.1 Å for Ca", "note": "The lattice lengths are the unstrained crystal's, and the bare levels the strained film's.", "bare_work_function_eV": 3.17}, "fit": "3 cells of CaAg(111) on 4 of InAs(110), with [11-2] along [1-1-2], in 104.8 Å² and 136 atoms; the film is strained by +1.6% and −4.3% in the plane and +1.6% along its normal", "values": {"electron_barrier_eV": -0.49, "hole_barrier_eV": 0.78, "work_of_separation_J_per_m2": 1.37, "shortest_distance_across_A": 2.71, "interface_dipole_eV": -1.18}, "standard_errors": {"electron_barrier_eV": 0.49, "hole_barrier_eV": 0.49, "interface_dipole_eV": 0.49}, "definitions": {"electron_barrier_eV": "The substrate's conduction edge less the Fermi level.", "hole_barrier_eV": "The Fermi level less the substrate's valence edge.", "work_of_separation_J_per_m2": "The energy to part the interface into two relaxed slabs, with the film still strained.", "shortest_distance_across_A": "The shortest distance between an atom of the substrate and one of the film.", "interface_dipole_eV": "How far joining raises the film's levels against the substrate's, from where a common vacuum level puts them.", "standard_errors": "Rough allowances for tied endings, a field in a slab, charge in r²SCAN's bands or a semimetal's gap on the k-mesh. They aren't statistical, and leave out the method's own error."}, "search": ["the learned potential PET-MAD, with D3's dispersion, relaxed 32 placings, and has a work of separation of 1.44 J/m² for this one", "InAs ends, before relaxing and in one cell of its face, in InAs, InAs at 2.2 Å", "CaAg ends, before relaxing and in one cell of its face, in CaAg, CaAg at 0.9 Å, CaAg at 3.0 Å"], "other_endings": [], "bonding": "shortest distance across 2.71 Å (Ag–In, the film's atom first); contacts within 1.17 times their covalent radii and 0.7 Å of both atoms' shortest: Ag–In 5.7 per nm² at 2.71–3.29 Å, Ag–As 1.9 per nm² at 2.81–2.86 Å, Ca–As 9.5 per nm² at 2.88–3.25 Å, Ca–In 6.7 per nm² at 3.09–3.33 Å", "structure": {"cell_A": [[4.305, 6.088, 0.0], [-12.914, 6.088, 0.0], [0.0, 0.0, 48.0]], "symbols": "In As In As In As In As In As In As In As In As In As In As In As In As In As In As In As In As In As In As In As In As In As In As In As In As In As In As In As In As In As In As In As In As In As In As In As In As In As In As In As In As In As In As In As In As Ag Ca Ca Ag Ag Ca Ca Ag Ag Ca Ca Ag Ag Ca Ca Ag Ag Ca Ca Ag Ag Ca Ca Ag Ag Ca Ca Ag Ag Ca Ca Ag Ag Ca Ca Ag Ag Ca Ca Ag Ag Ca Ca Ag Ag Ca Ca Ag", "substrate_atoms": 88, "positions_from_the_learned_potential_A": [[-8.61, 6.52, 8.04], [-6.45, 7.81, 7.31], [-6.45, 9.12, 9.62], [-8.6, 10.64, 9.74], [-8.61, 6.11, 11.89], [-6.45, 7.64, 11.83], [-6.46, 9.13, 14.01], [-8.61, 10.65, 14.01], [-8.61, 6.09, 16.16], [-6.46, 7.61, 16.16], [-6.46, 9.13, 18.31], [-8.61, 4.57, 18.31], [-8.61, 6.09, 20.47], [-6.46, 7.61, 20.47], [-6.46, 9.13, 22.62], [-8.61, 10.65, 22.62], [-8.64, 6.04, 24.8], [-6.51, 7.58, 24.78], [-6.39, 8.93, 27.01], [-8.49, 10.64, 27.02], [-9.06, 5.88, 29.37], [-6.48, 7.27, 29.15], [-4.3, 6.52, 8.04], [-2.15, 7.81, 7.31], [-2.14, 9.12, 9.62], [-8.6, 4.55, 9.74], [-4.3, 6.11, 11.89], [-2.15, 7.64, 11.83], [-2.15, 9.13, 14.01], [-8.61, 4.57, 14.01], [-4.3, 6.09, 16.16], [-2.15, 7.61, 16.16], [-6.46, 3.04, 18.31], [-4.3, 4.57, 18.31], [-4.3, 6.09, 20.47], [-2.15, 7.61, 20.47], [-2.15, 9.13, 22.62], [-8.61, 4.57, 22.62], [-4.33, 6.13, 24.71], [-2.17, 7.63, 24.77], [-6.51, 3.1, 26.86], [-8.7, 4.57, 27.04], [-3.85, 5.69, 29.18], [-2.18, 7.85, 29.15], [0.0, 0.43, 8.04], [-10.76, 7.81, 7.31], [-10.75, 9.12, 9.62], [0.01, 4.55, 9.74], [0.0, 0.02, 11.89], [-10.76, 7.64, 11.83], [2.15, 3.04, 14.01], [0.0, 4.57, 14.01], [-8.61, 12.18, 16.16], [-10.76, 7.61, 16.16], [2.15, 3.04, 18.31], [-8.61, 10.65, 18.31], [0.0, 0.0, 20.47], [-10.76, 7.61, 20.47], [2.15, 3.04, 22.62], [0.0, 4.57, 22.62], [-8.54, 12.14, 24.78], [-10.74, 7.63, 24.79], [2.17, 3.18, 26.82], [-0.05, 4.6, 26.89], [-0.0, 0.22, 29.02], [-10.79, 8.01, 29.14], [0.0, 6.52, 8.04], [-2.15, 1.72, 7.31], [-2.14, 3.03, 9.62], [-4.3, 4.55, 9.74], [0.0, 6.11, 11.89], [-2.15, 1.55, 11.83], [-2.15, 3.04, 14.01], [-4.3, 4.57, 14.01], [-0.0, 6.09, 16.16], [-2.15, 1.52, 16.16], [-2.15, 3.04, 18.31], [-0.0, 4.57, 18.31], [0.0, 6.09, 20.47], [-2.15, 1.52, 20.47], [-2.15, 3.04, 22.62], [-4.3, 4.57, 22.62], [-0.02, 6.12, 24.72], [-2.11, 1.44, 24.72], [-2.19, 3.04, 26.74], [-4.31, 4.57, 26.84], [-0.02, 6.09, 29.06], [-2.26, 1.69, 28.99], [-5.36, 5.01, 40.69], [-6.76, 7.9, 40.59], [-2.48, 4.3, 39.92], [-3.87, 7.18, 39.76], [-4.01, 2.54, 37.86], [-5.4, 5.42, 37.66], [-8.31, 7.91, 37.0], [-2.52, 4.71, 36.78], [-3.93, 6.18, 34.75], [-3.96, 2.92, 34.84], [-6.8, 5.15, 34.07], [-2.26, 8.1, 33.42], [-4.07, 4.84, 32.28], [-4.49, 7.9, 31.26], [-6.44, 4.39, 30.35], [-7.38, 6.96, 31.72], [0.38, 5.01, 40.69], [-1.02, 7.9, 40.59], [-9.65, 10.39, 39.92], [1.87, 7.18, 39.76], [1.73, 2.54, 37.86], [0.34, 5.42, 37.66], [-2.57, 7.91, 37.0], [3.22, 4.71, 36.78], [1.77, 6.2, 34.67], [1.71, 2.79, 34.95], [-1.09, 5.18, 34.04], [-0.91, 2.1, 33.5], [1.55, 4.34, 32.49], [-3.7, 1.8, 31.57], [-0.36, 3.24, 30.46], [-1.76, 5.97, 31.27], [-6.8, 11.1, 40.69], [0.41, 1.82, 40.59], [-8.22, 4.3, 39.92], [-9.6, 7.18, 39.76], [-5.45, 8.63, 37.86], [-11.14, 5.42, 37.66], [-1.14, 1.82, 37.0], [-8.26, 4.71, 36.78], [-9.84, 5.94, 34.74], [-5.42, 8.89, 34.65], [-8.38, 11.12, 34.04], [-8.39, 8.13, 33.88], [-9.16, 4.69, 32.14], [-10.83, 7.16, 31.88], [-8.29, 9.44, 30.21], [3.38, 6.15, 31.57]], "relaxed_positions_A": [[-8.61, 6.52, 8.04], [-6.45, 7.81, 7.31], [-6.45, 9.12, 9.62], [-8.6, 10.64, 9.74], [-8.61, 6.11, 11.89], [-6.45, 7.64, 11.83], [-6.46, 9.13, 14.01], [-8.61, 10.65, 14.01], [-8.61, 6.09, 16.16], [-6.46, 7.61, 16.16], [-6.46, 9.13, 18.31], [-8.61, 4.57, 18.31], [-8.61, 6.09, 20.47], [-6.46, 7.61, 20.47], [-6.46, 9.13, 22.62], [-8.61, 10.65, 22.62], [-8.64, 6.05, 24.81], [-6.5, 7.6, 24.77], [-6.39, 8.94, 27.04], [-8.48, 10.66, 26.98], [-9.02, 5.89, 29.38], [-6.48, 7.31, 29.18], [-4.3, 6.52, 8.04], [-2.15, 7.81, 7.31], [-2.14, 9.12, 9.62], [-8.6, 4.55, 9.74], [-4.3, 6.11, 11.89], [-2.15, 7.64, 11.83], [-2.15, 9.13, 14.01], [-8.61, 4.57, 14.01], [-4.3, 6.09, 16.16], [-2.15, 7.61, 16.16], [-6.46, 3.04, 18.31], [-4.3, 4.57, 18.31], [-4.3, 6.09, 20.47], [-2.15, 7.61, 20.47], [-2.15, 9.13, 22.62], [-8.61, 4.57, 22.62], [-4.33, 6.14, 24.72], [-2.17, 7.64, 24.76], [-6.5, 3.11, 26.87], [-8.7, 4.59, 27.01], [-3.89, 5.69, 29.16], [-2.21, 7.84, 29.13], [0.0, 0.43, 8.04], [-10.76, 7.81, 7.31], [-10.75, 9.12, 9.62], [0.01, 4.55, 9.74], [0.0, 0.02, 11.89], [-10.76, 7.64, 11.83], [2.15, 3.04, 14.01], [0.0, 4.57, 14.01], [-8.61, 12.18, 16.16], [-10.76, 7.61, 16.16], [2.15, 3.04, 18.31], [-8.61, 10.65, 18.31], [0.0, 0.0, 20.47], [-10.76, 7.61, 20.47], [2.15, 3.04, 22.62], [0.0, 4.57, 22.62], [-8.54, 12.16, 24.78], [-10.74, 7.65, 24.79], [2.18, 3.18, 26.87], [-0.04, 4.61, 26.87], [0.02, 0.19, 29.04], [-10.78, 8.02, 29.18], [0.0, 6.52, 8.04], [-2.15, 1.72, 7.31], [-2.14, 3.03, 9.62], [-4.3, 4.55, 9.74], [0.0, 6.11, 11.89], [-2.15, 1.55, 11.83], [-2.15, 3.04, 14.01], [-4.3, 4.57, 14.01], [0.0, 6.09, 16.16], [-2.15, 1.52, 16.16], [-2.15, 3.04, 18.31], [0.0, 4.57, 18.31], [0.0, 6.09, 20.47], [-2.15, 1.52, 20.47], [-2.15, 3.04, 22.62], [-4.3, 4.57, 22.62], [-0.01, 6.13, 24.73], [-2.11, 1.46, 24.72], [-2.18, 3.04, 26.79], [-4.3, 4.58, 26.81], [-0.05, 6.1, 29.05], [-2.23, 1.69, 29.04], [-5.44, 4.99, 40.78], [-6.84, 7.88, 40.67], [-2.55, 4.28, 40.01], [-3.94, 7.16, 39.84], [-4.09, 2.52, 37.95], [-5.48, 5.4, 37.75], [-8.39, 7.89, 37.08], [-2.6, 4.69, 36.87], [-3.96, 6.15, 34.83], [-4.01, 2.88, 34.9], [-6.82, 5.08, 34.15], [-2.31, 8.03, 33.51], [-4.01, 4.76, 32.31], [-4.51, 7.82, 31.32], [-6.41, 4.32, 30.45], [-7.42, 6.89, 31.79], [0.3, 4.99, 40.78], [-1.1, 7.88, 40.67], [-9.73, 10.36, 40.01], [1.8, 7.16, 39.84], [1.65, 2.52, 37.95], [0.26, 5.4, 37.75], [-2.65, 7.89, 37.08], [3.14, 4.69, 36.87], [1.71, 6.14, 34.8], [1.63, 2.73, 35.02], [-1.11, 5.12, 34.07], [-1.02, 2.03, 33.61], [1.76, 4.27, 32.54], [-3.65, 1.71, 31.65], [-0.34, 3.26, 30.58], [-1.78, 6.04, 31.31], [-6.87, 11.08, 40.78], [0.34, 1.79, 40.67], [-8.29, 4.28, 40.01], [-9.68, 7.16, 39.84], [-5.52, 8.61, 37.95], [-11.21, 5.4, 37.75], [-1.21, 1.8, 37.08], [-8.34, 4.69, 36.87], [-9.83, 5.94, 34.8], [-5.47, 8.88, 34.69], [-8.42, 11.15, 34.15], [-8.45, 8.16, 33.92], [-9.13, 4.62, 32.14], [-10.79, 7.12, 31.92], [-8.28, 9.44, 30.37], [3.45, 6.19, 31.6]], "largest_force_eV_per_A": 0.034}, "notes_on_the_results": {"warnings": ["r²SCAN all but closes InAs's gap, so its edges are less sure.", "The Fermi level has reached r²SCAN's own conduction band, whose carriers hold it back, so the barriers are less sure. The edges are read just behind the relaxed atoms.", "A negative barrier's size isn't reliable, since the edges were corrected after the charge had settled, and the k-mesh misses the band's extremum. It means that there is little or no barrier, and that the other is about the gap.", "The joined cell has rearranged, moving an atom of Ca in CaAg by 1.6 Å, and another search could end elsewhere."]}, "run_times": ["structure search with the learned potential PET-MAD and D3 (136 atoms): 174 s on 16 vCPUs (Intel Xeon).", "r²SCAN+rVV10 potentials and edges of a bulk crystal in our DFT code (2 atoms): 4 s on 16 vCPUs (AMD EPYC).", "HSE06 band edges of a bulk crystal in our DFT code (2 atoms): 6 s on 16 vCPUs (AMD EPYC).", "r²SCAN+rVV10 relaxation of a slab in our DFT code, 3 runs (48 to 136 atoms): 62 to 362 s each on 16 vCPUs (AMD EPYC).", "r²SCAN+rVV10 single point of a slab in our DFT code, 3 runs (48 to 136 atoms): 57 to 262 s each on 16 vCPUs (AMD EPYC, Intel Xeon)."]}